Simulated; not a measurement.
{"series": "Pairs of C on a site of O with a defect on a site of Zr in monoclinic ZrO2, at the charge +4", "what_changes": "the partner", "about": "These values are gathered from the members' own records, and the series may have further members that aren't given here. A pair of members is compared in the methods that have both. The methods disagree on it if two put it in opposite orders, each by more than any stated margin, and it's otherwise too close to tell if one is within that margin. Signs are counted likewise. A percentage is null where the mean size is within the margin. Agreement between methods doesn't show that they're right.", "quantities": [{"quantity": "the relaxation volume with the Fermi level tied to the conduction band's edge, in Å³", "methods_and_checks": ["Plane-wave PAW DFT, from supercells' stresses, with each method on its own lattice. Against measurements, and as a share of their mean size, HSE06 missed the volumes of 12 dopants in Si, Ge, GaAs and diamond by 20% on average, the pressure shifts of 16 levels in Si, Ge, GaAs and InP by 19%, and the traceless dipoles of 6 defects in Si and diamond by 26%, with every clear sign right. Most of those levels' shifts are largely the band's own. No other host was checked, and so no oxide or nitride."], "members": [{"member": "Ca on a site of Zr", "HSE06": 14.9, "DD-r²SCAN": 17.1, "r²SCAN": 17.0}, {"member": "Ge on a site of Zr", "HSE06": 5.7, "DD-r²SCAN": 4.5, "r²SCAN": 4.7}, {"member": "Mg on a site of Zr", "HSE06": 10.2, "DD-r²SCAN": 10.7, "r²SCAN": 10.5}, {"member": "Ti on a site of Zr", "HSE06": 6.4, "DD-r²SCAN": 6.2, "r²SCAN": 6.1}], "agreement": {"margin": 0.7, "all methods": {"on_each_member's_sign": {"agree": 4, "disagree": 0}, "on_each_pair's_order": {"agree": 5, "disagree": 0, "too_close_to_tell": 1}}, "DD-r²SCAN against HSE06": {"on_each_member's_sign": {"agree": 4, "disagree": 0}, "on_each_pair's_order": {"agree": 5, "disagree": 0, "too_close_to_tell": 1}, "mean_difference": 0.325, "mean_absolute_difference_as_percent_of_the_mean_size": 11.0, "mean_absolute_difference_in_changes_between_members_as_percent_of_their_mean_size": 34.7}, "r²SCAN against HSE06": {"on_each_member's_sign": {"agree": 4, "disagree": 0}, "on_each_pair's_order": {"agree": 5, "disagree": 0, "too_close_to_tell": 1}, "mean_difference": 0.275, "mean_absolute_difference_as_percent_of_the_mean_size": 9.9, "mean_absolute_difference_in_changes_between_members_as_percent_of_their_mean_size": 31.5}}}]}